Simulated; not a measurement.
{"formula": "K2HgSi4O10", "space_group": "P-1", "property": "orbital make-up of the electronic states", "method": {"name": "r²SCAN, with Löwdin's projections of the states", "program": "our DFT code", "known_error": "In our tests on 61 crystals, our DFT code and VASP agreed within 0.05 eV on a centre and 1 point on a share nine times in ten, but another choice of orbitals often changes a share by 10 to 60% of itself, and typically moves a centre by 0.1 eV, or by 0.3 for an early metal's d and 0.7 for a metal's p."}, "notes": ["Our DFT code projects the states on free atoms' orbitals, made orthogonal by Löwdin's method, and our own script averages over energy, so counts and shares are approximate.", "A shell's centre is the mean energy of the middle 80% of its filled states, over all its element's atoms, and its marks are the means around their 10% and 90% points. Its count includes its share of the bonds, so a formally empty shell has one too.", "What a shell has below the lowest energy that is counted, as in the 2s bands of N, O and F, is left out, so its count can be short.", "Energies are from the valence-band top, and states are counted down to −12 eV, or −17 for K 3p and Hg 5d. A shell may have gaps between its marks, so its centre is a mean and needn't be a level. Weight in a distant band can pull a mark far out, and the centre too.", "The shares of the highest filled and the lowest empty state are means over any states that are degenerate with them. Those within 0.3 eV can differ, since a flatter band nearby can outweigh that state.", "These states are calculated without spin–orbit coupling, which would split Hg 5d.", "The remaining notes are on the crystal's structure and ground state.", "The gap in r²SCAN is typically 20 to 30% too narrow, by our tests."], "caution": "Some of these results are doubtful; see the notes after them.", "structure": {"cell": {"a": 7.119, "b": 8.177, "c": 10.411, "alpha": 104.44, "beta": 99.3, "gamma": 114.53}, "sites": [["K", "2i", 0.1616, 0.3062, 0.0044], ["K", "2i", 0.2314, 0.7399, 0.4093], ["Hg", "2i", 0.267, 0.2418, 0.5881], ["Si", "2i", 0.1222, 0.8852, 0.7377], ["Si", "2i", 0.2749, 0.6101, 0.8027], ["Si", "2i", 0.3125, 0.1255, 0.2606], ["Si", "2i", 0.4147, 0.7973, 0.1298], ["O", "2i", 0.0802, 0.119, 0.2025], ["O", "2i", 0.1088, 0.9197, 0.5948], ["O", "2i", 0.1189, 0.6787, 0.7233], ["O", "2i", 0.1691, 0.3813, 0.7418], ["O", "2i", 0.2829, 0.6691, 0.9652], ["O", "2i", 0.2826, 0.9159, 0.1743], ["O", "2i", 0.3407, 0.0515, 0.8646], ["O", "2i", 0.4075, 0.6618, 0.215], ["O", "2i", 0.3918, 0.1703, 0.4234], ["O", "2i", 0.4816, 0.2832, 0.2092]], "relaxed_in": "r²SCAN", "starting_structure": "a guess, made by putting other elements into another crystal's structure, and relaxing or resizing it with learned potentials"}, "values": {"filled_shells": {"K 3p": {"electrons_per_atom": 6.0, "centre_eV": -11.49, "lower_mark_eV": -11.9, "upper_mark_eV": -11.1}, "Hg 5d": {"electrons_per_atom": 9.8, "centre_eV": -4.53, "lower_mark_eV": -5.7, "upper_mark_eV": -1.9}, "Si 3p": {"electrons_per_atom": 0.9, "centre_eV": -5.13, "lower_mark_eV": -7.9, "upper_mark_eV": -1.9}, "O 2p": {"electrons_per_atom": 5.2, "centre_eV": -3.19, "lower_mark_eV": -7.1, "upper_mark_eV": -0.8}}, "shares_within_0.3_eV_of_the_valence_band_top_percent": {"O 2p": 76, "Hg 5d": 16, "Si 3p": 3, "the rest": 5}, "shares_within_0.3_eV_of_the_conduction_band_bottom_percent": {"O 2p": 18, "Hg 5d": 4, "Si 3p": 2, "the rest": 76}, "shares_of_the_highest_filled_state_percent": {"O 2p": 77, "Hg 5d": 16, "Si 3p": 2, "the rest": 5}, "shares_of_the_lowest_empty_state_percent": {"O 2p": 14, "Hg 5d": 4, "Si 3p": 2, "the rest": 81}}, "ground_state": {"method": "r²SCAN", "program": "our DFT code", "energy_above_hull_meV_per_atom": 0, "magnetic_order": "none"}, "notes_on_the_results": {"notes": ["The highest energy at which K 3p holds most of the states is −11.04 eV, and the next band begins 1.25 eV above that.", "The rest of the states lies in shells that aren't named, such as most elements' outer s, or in no orbital, as between the atoms. At the conduction-band bottom it is so large that the named shells are a poor description. Most metals' empty p shells aren't projected on, so their neighbours' counts and shares take in part of that weight."]}, "run_times": {"this_property": ["Our DFT code, r²SCAN single point with density of states (34 atoms, 48 k-points, 432-point k-mesh for the density of states): 95 s on 16 vCPUs (AMD EPYC)."]}}